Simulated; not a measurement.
{"formula": "Cr2RuSe4", "space_group": "P-1", "property": "Bader charges", "method": {"name": "r²SCAN, with Bader's analysis of the density", "program": "our DFT code", "known_error": "In our tests on over 100 crystals, our DFT code's and VASP's mean charges of an element differed by 0.01 e in the median, and by about 0.3 e at most, in perchlorates, where our DFT code's match a calculation with all the electrons."}, "notes": ["Sites are numbered by element in the order of the structure's list, and are given only where an element's atoms differ by 0.05 e or more.", "A Bader charge is not an oxidation state: in a salt it's usually smaller, and in an alloy it also counts how the atoms share the space.", "Our own script averages the atoms' charges, and gives any maximum of the density on a bond between two like atoms of a non-metal or metalloid to those atoms.", "The remaining notes are on the crystal's structure and ground state.", "r²SCAN can choose the wrong magnetic order, or give one to a crystal that really has none."], "caution": "The crystal's structure or ground state is in some doubt; see the notes after the results.", "structure": {"cell": {"a": 6.679, "b": 6.687, "c": 6.516, "alpha": 93.64, "beta": 93.17, "gamma": 93.17}, "sites": [["Cr", "2i", 0.0915, 0.2827, 0.4469], ["Cr", "2i", 0.2836, 0.9556, 0.5979], ["Ru", "2i", 0.0484, 0.9141, 0.2468], ["Se", "2i", 0.1219, 0.7837, 0.8764], ["Se", "2i", 0.2279, 0.6325, 0.3863], ["Se", "2i", 0.2774, 0.2817, 0.7811], ["Se", "2i", 0.368, 0.1268, 0.2759]], "relaxed_in": "r²SCAN", "starting_structure": "a guess, made by putting other elements into another crystal's structure, and relaxing or resizing it with learned potentials"}, "values": {"mean_charges_e": {"Cr": 1.11, "Ru": 0.17, "Se": -0.6}, "charges_of_unlike_sites_e": {"Se1": -0.56, "Se2": -0.65, "Se3": -0.53, "Se4": -0.65}, "mean_basin_volumes_Å3": {"Cr": 10.1, "Ru": 15.2, "Se": 27.3}}, "ground_state": {"method": "r²SCAN", "program": "our DFT code", "energy_above_hull_meV_per_atom": 106, "magnetic_order": "antiferromagnetic"}, "notes_on_the_results": {"notes": ["The remaining notes are on the crystal's structure and ground state.", "Calculated moments can open a gap as narrow as this crystal's in one that is really a metal, as r²SCAN's do in TaSe₂, though a real gap may also be wider."]}, "run_times": {"this_property": ["Our DFT code, r²SCAN single point with Bader charges (28 atoms, 64 k-points, spin-polarised): 98 s on 16 vCPUs (AMD EPYC)."]}}